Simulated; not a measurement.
{"formula": "FrCaH3", "space_group": "Pm-3m", "property": "band gap", "method": {"name": "HSE06, without phonons or spin–orbit coupling, but for the values that name the coupling", "program": "dft", "known_error": "In our tests on 150 semiconductors to which it gave 1 to 4 eV, HSE06 missed the measured gap by 0.3 eV on average, and was up to about 1 eV too narrow in ionic ones."}, "notes": ["The change that spin–orbit coupling makes to the gap is from HSE06 made self-consistent with it.", "In our tests on 16 gaps under 4 eV, HSE06 with the coupling was 0.2 eV narrower than measured on average, and it can be 1 eV narrower in an ionic crystal.", "The remaining notes are on the crystal's structure and ground state.", "Rough estimates, from structures that learned potentials relaxed, put some other structures of this formula higher, and DFT didn't calculate them.", "Nearly all the compounds of Fr from which the hull is built are copies of like elements' compounds, so a missing competing phase is likelier than usual."], "structure": {"cell": {"a": 4.645}, "sites": [["Fr", "1a", 0, 0, 0], ["Ca", "1b", 0.5, 0.5, 0.5], ["H", "3c", 0, 0.5, 0.5]], "relaxed_in": "r²SCAN", "starting_structure": "a guess, made by putting other elements into another crystal's structure, with its cell estimated from like compounds, by learned potentials and a fit to DFT's volumes"}, "values": {"band_gap_eV": 3.98, "gap_type": "direct", "valence_top_at": "M", "conduction_bottom_at": "M", "least_direct_gap_eV": 3.98, "band_gap_with_spin_orbit_eV": 3.78, "least_direct_gap_with_spin_orbit_eV": 3.78}, "ground_state": {"method": "r²SCAN", "program": "dft", "energy_above_hull_meV_per_atom": 13, "band_gap_eV": 3.38, "band_gap_with_spin_orbit_eV": 3.21, "magnetic_order": "none"}, "run_times": {"this_property": ["HSE06 single point with band energies, 2 runs (5 atoms, 54 k-points, bands at 1 k-point): 6 to 7 s each on 16 vCPUs (AMD EPYC).", "HSE06 single point (5 atoms, 32 k-points): 4 s on 16 vCPUs (AMD EPYC).", "HSE06+SOC single point (5 atoms, 32 k-points): 31 s on 16 vCPUs (AMD EPYC).", "Together these used 13 vCPU-minutes."]}}